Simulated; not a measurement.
{"material": "I4₁md NbP(001) on Pmn2₁ Ag₃PSe₄(010)", "family": "metals on semiconductors and insulators", "design": {"substrate": "Ag3PSe4", "film": "NbP", "fit": 1}, "method": "One abrupt interface between two stoichiometric slabs in vacuum, at 0 K, with the film strained to the substrate. The bulk runs that line the slabs up are on that build too, but HSE06's edges are from an earlier one, and keep the places that they have there against the middle of r²SCAN+rVV10's gap. Indices are on the axes of each space group's standard setting. Each crystal was relaxed beforehand in r²SCAN+rVV10 in VASP. The learned potential PET-MAD ranked its faces and endings, and with D3 chose the arrangement, and but for magnetic metals and some other magnets set the film's thinning and inner displacements and each slab's far face, which DFT holds as they are. On earlier builds of our DFT code (PAW, 480 eV, dipole correction), r²SCAN+rVV10 first relaxed up to 6 Å on each side of the interface, and the same atoms of each slab alone, for up to three pairs of endings. The reported pair is the one that then had the highest work of separation less the cost of its two cuts, which is the potential's less what the bare slabs gain in DFT. The (001) of NbP is cut with its metal outermost. Wherever its bare slab's outer plane isn't yet wholly of P, the method starts that slab again with its outer bilayer slid and turned over, so that each Nb lies over an atom of P in the next bilayer, and each P over one of Nb. The film is then joined to the substrate again. PET-MAD, with D3, tries 48 placings of the two relaxed slabs as rigid bodies, and r²SCAN+rVV10 relaxes the best. That cell ends 0.80 J/m² above the first, so the first is reported. In the reported joined cell, NbP's outer plane is still wholly of Nb. The other bare slab is the search's own, and may not be its lowest. Band edges are those of the unstrained bulk crystals in HSE06, plus any spin–orbit shift, lined up by the atoms' potentials in each slab's middle, and followed to the interface along any field there. The spin–orbit shifts of Ag₃PSe₄ are from r²SCAN in VASP.", "check_against_measurements": {"summary": "The barriers were compared with published measurements on 249 pairs, whatever face was measured and with a pair's two barriers related by its measured gap, and were 0.45 eV off for electrons and 0.53 for holes (root mean square), with the largest misses on wide gaps. Their differences between two substrates under one metal beat predicting none, though for electrons only narrowly without the gaps of over 5 eV, but those between two metals on one substrate didn't: they were 0.44 eV off against 0.38, though 70% of those measured at 0.2 eV or more had the right sign. The works were compared with those of 62 pairs, mostly from liquid drops on ceramics or glass and then raised by 28% (the median by which the solid metals' calculated surface energies exceed their liquids' measured surface tensions), and were 0.76 J/m² too high on average, most of all on nitrides, SiC and diamond, and their differences were worse than predicting none (1.04 against 0.54 J/m²). The dipole is unchecked. Where two metals' barriers were calculated to differ by 0.65 eV or more, the measured difference was typically a third of that, so a ranking of metals is the calculation's, and may not hold in real contacts. The 25 electron barriers that were calculated at 0.6 eV or less, with 1.5 eV or more for holes, were 0.5 eV too low on average. About a fifth of the library was added after this comparison: most of its magnets, ordered alloys and semimetals, every crystal of over 24 atoms, and those with Pr, Nd or a noble gas. Eleven electron barriers with those metals, seven of them Cr's, were then 0.77 eV off, or 0.43 without Cr on BN, which was 2.2 eV too low. Three more were stopped unfinished.", "properties": {"electron barrier": {"bar": "missed, with an error in a change of substrate of 0.63 eV, against a bar of 0.40 and 1.31 for predicting no change", "least_change_taken_as_resolved": "0.65 eV"}, "hole barrier": {"bar": "missed, with an error in a change of substrate of 0.80 eV, against a bar of 0.40 and 1.71 for predicting no change", "least_change_taken_as_resolved": "0.8 eV"}}, "failed": {"a barrier's change between two metals on one substrate": "an error of 0.44 eV, against a bar of 0.40 and 0.38 for predicting no change", "work of separation": "an error in a change of 1.04 J/m², against a bar of 0.45 and 0.54 for predicting no change"}}, "known_limit": "Against measurements of liquid metals on crystals with a gap, this method's works of separation did worse than predicting no change. They are those of ideal, clean faces, and can be many times the measured ones, above all on diamond, SiC and nitrides.", "warnings": ["Nothing tests how far the two crystals would react in time, or whether this interface could be grown. Other faces, endings or oxygen contents can give very different values."], "caution": "Some of these results are doubtful; see the notes after them.", "substrate": {"formula": "Ag3PSe4", "space_group": "Pmn2_1", "lattice_lengths_A": [7.972, 7.166, 6.817], "face": "(010)", "cells_in_the_ending": 1, "outer_planes_before_relaxing": "Se₂, Ag₂ at 0.3 Å, PSe at 1.1 Å, Ag at 1.4 Å", "on_the_relaxed_bare_face": "each element's outermost atom lies at a depth of 0.0 Å for Se, 1.1 Å for Ag and 1.2 Å for P", "hse06_gap_eV": 1.33, "r2scan_rvv10_gap_without_spin_orbit_coupling_eV": 0.7, "spin_orbit_coupling_included": true, "bare_ionisation_energy_eV": 5.78, "bare_electron_affinity_eV": 4.45}, "film": {"formula": "NbP", "space_group": "I4_1md", "lattice_lengths_A": [3.334, 3.334, 11.399], "face": "(001)", "cells_in_the_ending": 1, "outer_planes_before_relaxing": "Nb, P at 0.9 Å, Nb at 2.8 Å", "on_the_relaxed_bare_face": "each element's outermost atom lies at a depth of 0.0 Å for P and 0.9 Å for Nb", "note": "The lattice lengths are the unstrained crystal's, and the bare levels the strained film's.", "bare_work_function_eV": 4.59}, "fit": "10 cells of NbP(001) on 2 of Ag₃PSe₄(010), with [010] along [001], in 108.7 Å² and 228 atoms; the film is strained by +2.2% and −4.4% in the plane and +1.1% along its normal", "values": {"electron_barrier_eV": 0.57, "hole_barrier_eV": 0.76, "work_of_separation_J_per_m2": 1.42, "shortest_distance_across_A": 2.48, "interface_dipole_eV": -0.43}, "standard_errors": {}, "definitions": {"electron_barrier_eV": "The substrate's conduction edge less the Fermi level.", "hole_barrier_eV": "The Fermi level less the substrate's valence edge.", "work_of_separation_J_per_m2": "The energy to part the interface into two relaxed slabs, with the film still strained.", "shortest_distance_across_A": "The shortest distance between an atom of the substrate and one of the film.", "interface_dipole_eV": "How far joining raises the film's levels against the substrate's, from where a common vacuum level puts them."}, "search": ["the learned potential PET-MAD, with D3's dispersion, relaxed 32 placings, and has a work of separation of 2.75 J/m² for this one, against its own bare slabs", "Ag₃PSe₄ ends, before relaxing and in one cell of its face, in Se₂, Ag₂ at 0.3 Å, PSe at 1.1 Å, Ag at 1.4 Å", "NbP ends, before relaxing and in one cell of its face, in Nb, P at 0.9 Å, Nb at 2.8 Å"], "other_endings": [], "bonding": "shortest distance across 2.48 Å (Nb–P, the film's atom first); contacts within 1.17 times their covalent radii and 0.7 Å of both atoms' shortest: Nb–P 1.8 per nm² at 2.48–2.63 Å, Nb–Se 13.8 per nm² at 2.54–2.88 Å, P–Ag 1.8 per nm² at 2.79–2.88 Å, Nb–Ag 12.0 per nm² at 2.80–3.28 Å", "structure": {"cell_A": [[6.817, 0.0, 0.0], [0.0, 15.944, 0.0], [0.0, 0.0, 56.0]], "symbols": "Se Se Ag Ag Se P Ag Se Se Ag P Se Ag Ag Se Se Se Se Ag Ag Se P Ag Se Se Ag P Se Ag Ag Se Se Se Se Ag Ag Se P Ag Se Se Ag P Se Ag Ag Se Se Se Se Ag Ag Se P Ag Se Se Ag P Se Ag Ag Se Se Se Se Ag Ag Se P Ag Se Se Ag P Se Ag Ag Se Se Se Se Ag Ag Se P Ag Se Se Ag P Se Ag Ag Se Se Se Se Ag Ag Se P Ag Se Se Ag P Se Ag Ag Se Se Se Se Ag Ag Se P Ag Se Se Ag P Se Ag Ag Se Se P Nb P Nb P Nb P Nb P Nb P Nb P Nb P Nb P Nb P Nb P Nb P Nb P Nb P Nb P Nb P Nb P Nb P Nb P Nb P Nb P Nb P Nb P Nb P Nb P Nb P Nb P Nb P Nb P Nb P Nb P Nb P Nb P Nb P Nb P Nb P Nb P Nb P Nb P Nb P Nb P Nb P Nb P Nb P Nb P Nb P Nb P Nb P Nb P Nb P Nb", "substrate_atoms": 128, "positions_from_the_learned_potential_A": [[3.83, 1.78, 7.61], [3.83, 6.2, 7.61], [6.08, 2.12, 8.76], [6.08, 5.84, 8.74], [0.91, 15.93, 8.6], [3.14, 0.0, 8.75], [3.67, 3.99, 9.12], [0.8, 3.98, 9.64], [4.06, 0.0, 10.81], [6.8, 15.94, 11.08], [6.62, 3.99, 11.63], [4.39, 3.98, 11.65], [3.01, 1.81, 12.38], [3.01, 6.17, 12.38], [0.47, 2.17, 12.71], [0.47, 5.8, 12.71], [3.88, 1.82, 14.92], [3.88, 6.16, 14.92], [6.42, 2.18, 15.24], [6.42, 5.79, 15.24], [0.98, 0.0, 15.99], [3.2, 0.0, 16.04], [3.41, 3.99, 16.36], [0.72, 3.99, 16.74], [4.13, 0.0, 18.05], [6.81, 0.0, 18.43], [6.6, 3.99, 18.75], [4.38, 3.99, 18.8], [3.01, 1.81, 19.54], [3.01, 6.17, 19.54], [0.47, 2.17, 19.87], [0.47, 5.8, 19.87], [3.88, 1.82, 22.08], [3.88, 6.16, 22.08], [6.42, 2.18, 22.41], [6.42, 5.79, 22.41], [0.98, 0.0, 23.16], [3.2, 0.0, 23.2], [3.41, 3.99, 23.53], [0.72, 3.99, 23.9], [4.13, 0.0, 25.22], [6.81, 0.0, 25.59], [6.6, 3.99, 25.92], [4.38, 3.99, 25.96], [3.01, 1.81, 26.71], [3.01, 6.17, 26.71], [0.47, 2.17, 27.04], [0.47, 5.8, 27.04], [3.88, 1.82, 29.25], [3.88, 6.16, 29.25], [6.42, 2.18, 29.57], [6.42, 5.79, 29.57], [0.94, 15.92, 29.88], [3.13, 0.0, 30.18], [3.7, 3.99, 31.14], [0.82, 3.99, 31.08], [3.99, 0.07, 32.19], [0.19, 0.46, 32.21], [5.88, 3.93, 32.47], [2.77, 3.77, 34.25], [2.45, 0.79, 34.06], [2.75, 6.84, 34.12], [6.18, 2.16, 33.96], [6.17, 5.6, 34.01], [3.83, 9.76, 7.61], [3.83, 14.17, 7.61], [6.08, 10.09, 8.76], [6.08, 13.81, 8.74], [0.91, 7.96, 8.6], [3.14, 7.98, 8.75], [3.67, 11.96, 9.12], [0.8, 11.96, 9.64], [4.06, 7.97, 10.81], [6.8, 7.97, 11.08], [6.62, 11.96, 11.63], [4.39, 11.96, 11.65], [3.01, 9.78, 12.38], [3.01, 14.14, 12.38], [0.47, 10.14, 12.71], [0.47, 13.77, 12.71], [3.88, 9.79, 14.92], [3.88, 14.13, 14.92], [6.42, 10.15, 15.24], [6.42, 13.76, 15.24], [0.98, 7.97, 15.99], [3.2, 7.97, 16.04], [3.41, 11.96, 16.36], [0.72, 11.96, 16.74], [4.13, 7.97, 18.05], [6.81, 7.97, 18.43], [6.6, 11.96, 18.75], [4.38, 11.96, 18.8], [3.01, 9.78, 19.54], [3.01, 14.14, 19.54], [0.47, 10.14, 19.87], [0.47, 13.77, 19.87], [3.88, 9.79, 22.08], [3.88, 14.13, 22.08], [6.42, 10.15, 22.41], [6.42, 13.76, 22.41], [0.98, 7.97, 23.16], [3.2, 7.97, 23.2], [3.41, 11.96, 23.53], [0.72, 11.96, 23.9], [4.13, 7.97, 25.22], [6.81, 7.97, 25.59], [6.6, 11.96, 25.92], [4.38, 11.96, 25.96], [3.01, 9.78, 26.71], [3.01, 14.14, 26.71], [0.47, 10.14, 27.04], [0.47, 13.77, 27.04], [3.88, 9.79, 29.25], [3.88, 14.13, 29.25], [6.42, 10.15, 29.57], [6.42, 13.76, 29.57], [0.94, 8.0, 30.37], [3.18, 7.97, 30.32], [2.85, 11.92, 30.66], [0.37, 12.02, 31.48], [4.17, 7.99, 32.31], [0.48, 7.77, 32.88], [0.68, 12.83, 33.75], [4.0, 11.85, 33.35], [2.63, 9.72, 33.94], [2.69, 14.08, 33.37], [6.29, 9.7, 34.32], [6.11, 14.6, 33.96], [6.17, 0.44, 48.39], [1.06, 14.79, 47.48], [4.47, 0.44, 45.52], [6.17, 14.79, 44.53], [4.47, 2.04, 42.65], [6.17, 0.44, 41.69], [6.17, 2.01, 39.77], [1.05, 0.44, 38.74], [6.17, 0.46, 36.84], [1.04, 14.75, 35.94], [6.17, 13.19, 48.39], [1.06, 11.6, 47.48], [4.47, 13.19, 45.52], [6.17, 11.6, 44.53], [4.47, 14.79, 42.65], [6.17, 13.2, 41.69], [6.16, 14.79, 39.73], [1.05, 13.18, 38.73], [6.14, 13.16, 36.87], [0.91, 11.51, 35.88], [6.17, 10.0, 48.39], [1.06, 8.41, 47.48], [4.47, 10.0, 45.52], [6.17, 8.41, 44.53], [4.47, 11.6, 42.65], [6.17, 10.01, 41.69], [6.16, 11.62, 39.76], [1.09, 10.01, 38.85], [6.16, 10.05, 37.11], [1.01, 8.47, 36.08], [6.17, 6.82, 48.39], [1.06, 5.22, 47.48], [4.47, 6.82, 45.52], [6.17, 5.22, 44.53], [4.47, 8.41, 42.65], [6.17, 6.82, 41.69], [6.17, 8.41, 39.78], [1.06, 6.82, 38.79], [6.17, 6.83, 36.92], [1.1, 5.22, 36.01], [6.17, 3.63, 48.39], [1.06, 2.03, 47.48], [4.47, 3.63, 45.52], [6.17, 2.03, 44.53], [4.47, 5.23, 42.65], [6.17, 3.63, 41.69], [6.17, 5.25, 39.79], [1.02, 3.64, 38.84], [6.16, 3.68, 36.96], [1.06, 2.17, 36.02], [2.76, 0.44, 48.39], [4.47, 14.79, 47.48], [1.06, 0.44, 45.52], [2.76, 14.79, 44.53], [1.06, 2.04, 42.65], [2.76, 0.44, 41.69], [2.75, 2.02, 39.76], [4.46, 0.45, 38.74], [2.76, 0.47, 36.84], [4.47, 14.76, 36.0], [2.76, 13.19, 48.39], [4.47, 11.6, 47.48], [1.06, 13.19, 45.52], [2.76, 11.6, 44.53], [1.06, 14.79, 42.65], [2.76, 13.2, 41.69], [2.75, 14.79, 39.73], [4.45, 13.19, 38.74], [2.75, 13.12, 36.79], [4.5, 11.51, 35.83], [2.76, 10.0, 48.39], [4.47, 8.41, 47.48], [1.06, 10.0, 45.52], [2.76, 8.41, 44.53], [1.06, 11.6, 42.65], [2.76, 10.01, 41.69], [2.75, 11.63, 39.77], [4.42, 10.01, 38.85], [2.75, 10.05, 36.9], [4.54, 8.51, 36.1], [2.76, 6.82, 48.39], [4.47, 5.22, 47.48], [1.06, 6.82, 45.52], [2.76, 5.22, 44.53], [1.06, 8.41, 42.65], [2.76, 6.82, 41.69], [2.76, 8.4, 39.78], [4.47, 6.82, 38.8], [2.78, 6.85, 36.9], [4.44, 5.21, 36.03], [2.76, 3.63, 48.39], [4.47, 2.03, 47.48], [1.06, 3.63, 45.52], [2.76, 2.03, 44.53], [1.06, 5.23, 42.65], [2.76, 3.63, 41.69], [2.76, 5.23, 39.78], [4.5, 3.64, 38.84], [2.76, 3.65, 37.09], [4.45, 2.15, 35.99]], "relaxed_positions_A": [[3.83, 1.78, 7.61], [3.83, 6.2, 7.61], [6.08, 2.12, 8.76], [6.08, 5.84, 8.74], [0.91, 15.93, 8.6], [3.14, 0.0, 8.75], [3.67, 3.99, 9.12], [0.8, 3.98, 9.64], [4.06, 0.0, 10.81], [6.8, 15.94, 11.08], [6.62, 3.99, 11.63], [4.39, 3.98, 11.65], [3.01, 1.81, 12.38], [3.01, 6.17, 12.38], [0.47, 2.17, 12.71], [0.47, 5.8, 12.71], [3.88, 1.82, 14.92], [3.88, 6.16, 14.92], [6.42, 2.18, 15.24], [6.42, 5.79, 15.24], [0.98, 0.0, 15.99], [3.2, 0.0, 16.04], [3.41, 3.99, 16.36], [0.72, 3.99, 16.74], [4.13, 0.0, 18.05], [6.81, 0.0, 18.43], [6.6, 3.99, 18.75], [4.38, 3.99, 18.8], [3.01, 1.81, 19.54], [3.01, 6.17, 19.54], [0.47, 2.17, 19.87], [0.47, 5.8, 19.87], [3.88, 1.82, 22.08], [3.88, 6.16, 22.08], [6.42, 2.18, 22.41], [6.42, 5.79, 22.41], [0.98, 0.0, 23.16], [3.2, 0.0, 23.2], [3.41, 3.99, 23.53], [0.72, 3.99, 23.9], [4.13, 0.0, 25.22], [6.81, 0.0, 25.59], [6.6, 3.99, 25.92], [4.38, 3.99, 25.96], [3.01, 1.81, 26.71], [3.01, 6.17, 26.71], [0.47, 2.17, 27.04], [0.47, 5.8, 27.04], [3.88, 1.82, 29.25], [3.88, 6.16, 29.25], [6.42, 2.18, 29.57], [6.42, 5.79, 29.57], [0.93, 15.94, 29.85], [3.12, 0.0, 30.17], [3.72, 4.0, 31.03], [0.73, 3.97, 31.15], [3.92, 0.14, 32.2], [0.23, 0.18, 32.26], [5.8, 3.85, 32.55], [2.73, 3.66, 34.33], [2.37, 0.5, 34.17], [2.73, 6.82, 34.16], [6.15, 2.02, 33.94], [6.11, 5.57, 34.02], [3.83, 9.76, 7.61], [3.83, 14.17, 7.61], [6.08, 10.09, 8.76], [6.08, 13.81, 8.74], [0.91, 7.96, 8.6], [3.14, 7.98, 8.75], [3.67, 11.96, 9.12], [0.8, 11.96, 9.64], [4.06, 7.97, 10.81], [6.8, 7.97, 11.08], [6.62, 11.96, 11.63], [4.39, 11.96, 11.65], [3.01, 9.78, 12.38], [3.01, 14.14, 12.38], [0.47, 10.14, 12.71], [0.47, 13.77, 12.71], [3.88, 9.79, 14.92], [3.88, 14.13, 14.92], [6.42, 10.15, 15.24], [6.42, 13.76, 15.24], [0.98, 7.97, 15.99], [3.2, 7.97, 16.04], [3.41, 11.96, 16.36], [0.72, 11.96, 16.74], [4.13, 7.97, 18.05], [6.81, 7.97, 18.43], [6.6, 11.96, 18.75], [4.38, 11.96, 18.8], [3.01, 9.78, 19.54], [3.01, 14.14, 19.54], [0.47, 10.14, 19.87], [0.47, 13.77, 19.87], [3.88, 9.79, 22.08], [3.88, 14.13, 22.08], [6.42, 10.15, 22.41], [6.42, 13.76, 22.41], [0.98, 7.97, 23.16], [3.2, 7.97, 23.2], [3.41, 11.96, 23.53], [0.72, 11.96, 23.9], [4.13, 7.97, 25.22], [6.81, 7.97, 25.59], [6.6, 11.96, 25.92], [4.38, 11.96, 25.96], [3.01, 9.78, 26.71], [3.01, 14.14, 26.71], [0.47, 10.14, 27.04], [0.47, 13.77, 27.04], [3.88, 9.79, 29.25], [3.88, 14.13, 29.25], [6.42, 10.15, 29.57], [6.42, 13.76, 29.57], [0.94, 7.99, 30.45], [3.19, 7.98, 30.35], [2.78, 11.93, 30.52], [0.39, 12.04, 31.43], [4.21, 7.94, 32.29], [0.51, 7.82, 32.97], [0.75, 12.88, 34.06], [3.92, 11.84, 33.48], [2.62, 9.68, 34.03], [2.53, 14.0, 32.94], [6.21, 9.71, 34.44], [5.97, 14.5, 34.02], [6.1, 0.35, 48.51], [0.99, 14.7, 47.6], [4.4, 0.35, 45.64], [6.1, 14.7, 44.65], [4.4, 1.95, 42.77], [6.1, 0.36, 41.81], [6.1, 1.93, 39.86], [0.98, 0.36, 38.83], [6.1, 0.38, 36.93], [0.96, 14.64, 36.0], [6.1, 13.11, 48.51], [0.99, 11.51, 47.6], [4.4, 13.11, 45.64], [6.1, 11.51, 44.65], [4.4, 14.71, 42.77], [6.1, 13.11, 41.81], [6.1, 14.7, 39.84], [0.98, 13.09, 38.83], [6.06, 13.06, 36.97], [0.88, 11.39, 36.03], [6.1, 9.92, 48.51], [0.99, 8.32, 47.6], [4.4, 9.92, 45.64], [6.1, 8.32, 44.65], [4.4, 11.52, 42.77], [6.1, 9.92, 41.81], [6.1, 11.53, 39.88], [1.02, 9.92, 38.96], [6.1, 9.89, 37.21], [0.97, 8.34, 36.15], [6.1, 6.73, 48.51], [0.99, 5.13, 47.6], [4.4, 6.73, 45.64], [6.1, 5.13, 44.65], [4.4, 8.33, 42.77], [6.1, 6.73, 41.81], [6.11, 8.32, 39.89], [0.99, 6.73, 38.9], [6.1, 6.72, 36.99], [1.09, 5.16, 36.03], [6.1, 3.54, 48.51], [0.99, 1.94, 47.6], [4.4, 3.54, 45.64], [6.1, 1.95, 44.65], [4.4, 5.14, 42.77], [6.1, 3.54, 41.81], [6.11, 5.15, 39.88], [0.97, 3.55, 38.91], [6.09, 3.59, 37.0], [1.04, 2.08, 36.06], [2.69, 0.35, 48.51], [4.4, 14.7, 47.6], [0.99, 0.35, 45.64], [2.7, 14.7, 44.65], [0.99, 1.95, 42.77], [2.69, 0.36, 41.81], [2.69, 1.93, 39.86], [4.4, 0.36, 38.84], [2.69, 0.38, 36.94], [4.39, 14.69, 36.08], [2.69, 13.11, 48.51], [4.4, 11.51, 47.6], [0.99, 13.11, 45.64], [2.7, 11.51, 44.65], [0.99, 14.71, 42.77], [2.69, 13.11, 41.81], [2.69, 14.71, 39.83], [4.39, 13.1, 38.84], [2.71, 13.03, 36.89], [4.44, 11.4, 35.93], [2.69, 9.92, 48.51], [4.4, 8.32, 47.6], [0.99, 9.92, 45.64], [2.7, 8.32, 44.65], [0.99, 11.52, 42.77], [2.69, 9.92, 41.81], [2.69, 11.55, 39.88], [4.37, 9.92, 38.96], [2.7, 9.92, 37.05], [4.43, 8.37, 36.17], [2.69, 6.73, 48.51], [4.4, 5.13, 47.6], [0.99, 6.73, 45.64], [2.7, 5.13, 44.65], [0.99, 8.33, 42.77], [2.69, 6.73, 41.81], [2.7, 8.31, 39.89], [4.41, 6.73, 38.91], [2.72, 6.74, 37.04], [4.34, 5.15, 36.06], [2.69, 3.54, 48.51], [4.4, 1.94, 47.6], [0.99, 3.54, 45.64], [2.7, 1.95, 44.65], [0.99, 5.14, 42.77], [2.69, 3.54, 41.81], [2.7, 5.14, 39.89], [4.42, 3.55, 38.91], [2.71, 3.57, 37.16], [4.35, 2.02, 36.02]], "largest_force_eV_per_A": 0.066}, "notes_on_the_results": {"warnings": ["The joined cell has rearranged, moving an atom of Se in Ag₃PSe₄ by 2.1 Å, and another search could end elsewhere.", "The crystals have begun to react or mix, and the values include that. These atoms have lost at least half of their shortest bonds to their own crystal, and are bonded to the other: 3 Se of Ag₃PSe₄ (from P to Nb) and 1 P of Ag₃PSe₄ (from Se to Nb).", "Alone, the slab of NbP has rearranged, moving an atom of Nb by 2.0 Å. Its bare levels are that slab's, and the work is measured against it.", "The new slab is one more start, and not a search of the face's reconstructions, and the second joined cell is one more placing. A lower joined cell would have a higher work, and could have another line-up and dipole. The comparison with measurements had each search's own bare slabs and joined cell, so it doesn't test a work that is found this way."]}, "run_times": ["structure search with the learned potential PET-MAD and D3 (228 atoms): 550 s on 16 vCPUs (AMD EPYC).", "r²SCAN+rVV10 potentials and edges of a bulk crystal in our DFT code (16 atoms): 12 s on 16 vCPUs (AMD EPYC).", "HSE06 band edges of a bulk crystal in our DFT code (16 atoms): 16 s on 16 vCPUs (AMD EPYC).", "r²SCAN+rVV10 relaxation of a slab in our DFT code (228 atoms): 2,057 s on 60 vCPUs (Intel Xeon).", "r²SCAN+rVV10 single point of a slab in our DFT code (228 atoms): 539 s on 60 vCPUs (AMD EPYC).", "r²SCAN+rVV10 relaxation of a slab in our DFT code, 2 runs (100 to 128 atoms): 389 to 470 s each on 16 vCPUs (Intel Xeon).", "r²SCAN+rVV10 single point of a slab in our DFT code, 2 runs (100 to 128 atoms): 257 to 579 s each on 16 vCPUs (Intel Xeon).", "r²SCAN+rVV10 single point of a slab in our DFT code, 2 runs (228 atoms): 390 to 438 s each on 32 vCPUs (AMD EPYC, Intel Xeon).", "r²SCAN+rVV10 single point of a slab in our DFT code, 3 runs (100 to 128 atoms): 37 to 154 s each on 16 vCPUs (AMD EPYC).", "potentials and band edges of a bulk crystal in our DFT code, in r²SCAN+rVV10 (16 atoms): 6 s on 16 vCPUs (AMD EPYC).", "r²SCAN+rVV10 relaxation of a slab in our DFT code (100 atoms): 128 s on 16 vCPUs (AMD EPYC).", "search of a film's placings with the learned potential PET-MAD and D3 (228 atoms): 122 s on 16 vCPUs (Intel Xeon).", "r²SCAN+rVV10 relaxation of a slab in our DFT code (228 atoms): 1,575 s on 32 vCPUs (AMD EPYC).", "HSE06 band edges of Ag₃PSe₄, at listed points and over the zone, in our DFT code (16 atoms): 34 s on 16 vCPUs (Intel Xeon)."]}